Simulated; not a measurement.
{"series": "Adsorption of SiHx on Ru(0001), with a quarter layer of O in hcp hollows (2×2)", "what_changes": "the number of H", "about": "These values are gathered from the members' own records, and the series may have further members that aren't given here. A pair of members is compared in the methods that have both. The methods disagree on it if two put it in opposite orders, each by more than any stated margin, and it's otherwise too close to tell if one is within that margin. Signs are counted likewise. A percentage is null where the mean size is within the margin. Agreement between methods doesn't show that they're right.", "quantities": [{"quantity": "adsorption energy, in eV", "methods_and_checks": ["Plane-wave PAW DFT, with one adsorbate in a periodic slab's cell. A learned potential proposed the poses, r²SCAN+rVV10 relaxed the best, and the other functionals took its lowest structure, which they relaxed again on metals and left as it was elsewhere, so another form may be lower in them. Each value is for the lowest structure found in which the adsorbate stays whole, counted from the clean slab and the free adsorbate, and is negative for binding. A member that reacted in every start, or in effect in its lowest structure, is missing. Reactions weren't searched for and no barrier was calculated, so a member with no remark on a lower product may be only metastable too. Members can also differ in their cell, as each one's coverage shows, and unlike surfaces in their slab's thickness and in how fully they're ended."], "members": [{"member": "SiH2", "note": "1.0 per nm²; Si bonded to the surface's Ru at 2.40 Å, with 2 Ru–O bonds of the slab opened; its class is unchecked against measurements", "r²SCAN+rVV10": -4.62, "rev-vdW-DF2": -4.19, "vdW-DF2": -3.24, "RPBE": -3.71}, {"member": "SiH3", "note": "1.0 per nm²; Si bonded to the surface's Ru at 2.44 Å; the search also met a lower product of a reaction, at -4.13 eV in r²SCAN+rVV10; its class is unchecked against measurements", "r²SCAN+rVV10": -3.24, "rev-vdW-DF2": -3.09, "vdW-DF2": -2.22, "RPBE": -2.38}], "agreement": {"margin": 0.05, "all methods": {"on_each_member's_sign": {"agree": 2, "disagree": 0}, "on_each_pair's_order": {"agree": 1, "disagree": 0}}, "rev-vdW-DF2 against r²SCAN+rVV10": {"on_each_member's_sign": {"agree": 2, "disagree": 0}, "on_each_pair's_order": {"agree": 1, "disagree": 0}, "mean_difference": 0.29, "mean_absolute_difference_as_percent_of_the_mean_size": 7.4, "mean_absolute_difference_in_changes_between_members_as_percent_of_their_mean_size": 20.3}, "vdW-DF2 against r²SCAN+rVV10": {"on_each_member's_sign": {"agree": 2, "disagree": 0}, "on_each_pair's_order": {"agree": 1, "disagree": 0}, "mean_difference": 1.2, "mean_absolute_difference_as_percent_of_the_mean_size": 30.5, "mean_absolute_difference_in_changes_between_members_as_percent_of_their_mean_size": 26.1}, "RPBE against r²SCAN+rVV10": {"on_each_member's_sign": {"agree": 2, "disagree": 0}, "on_each_pair's_order": {"agree": 1, "disagree": 0}, "mean_difference": 0.885, "mean_absolute_difference_as_percent_of_the_mean_size": 22.5, "mean_absolute_difference_in_changes_between_members_as_percent_of_their_mean_size": 3.6}}}]}